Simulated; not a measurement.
{"formula": "Ba3AlGe2", "space_group": "Pnma", "property": "magnetic ground state among collinear orders", "method": {"name": "r²SCAN", "program": "dft", "known_error": "On metals with no moment on V to Ni or in an f shell in our tests, it told rightly whether a magnet has a net moment or is an antiferromagnet in 4 of 7, gave moments to 7 of 18 that have no magnetic order, and made weak magnets' moments several times too large. Its competing phases and elements may have used any of our builds. Put on one zero, their energies agreed within 0.13 meV per atom in nine of ten, but about one magnetic run in fifty ended in another state."}, "notes": ["The moments are spins alone, and a site's is that within a sphere whose radius is about 0.4 of its atom's shortest bond.", "A label such as Ba1 counts that element's sites, in the structure's order."], "caution": "Some of these results are doubtful; see the notes after them.", "structure": {"cell": {"a": 13.257, "b": 4.575, "c": 13.742}, "sites": [["Ba", "4c", 0.0792, 0.25, 0.1143], ["Ba", "4c", 0.181, 0.25, 0.8043], ["Ba", "4c", 0.3777, 0.25, 0.0597], ["Al", "4c", 0.1433, 0.25, 0.3624], ["Ge", "4c", 0.2976, 0.25, 0.4773], ["Ge", "4c", 0.4484, 0.25, 0.8194]], "relaxed_in": "r²SCAN", "starting_structure": "a guess, made by putting other elements into a known structure and scaling its cell"}, "values": {"magnetic_order": "antiferromagnetic", "kind_of_order_is_decided_in_this_method": true, "net_moment_μB_per_formula_unit": 0.0, "site_moments_μB": {"Ba1": [0.02, -0.02], "Ba3": [0.01, -0.01], "Al": [0.05, -0.05]}, "list_of_orders": [{"order": "the ground state's order (spins opposed in all of the Al–Al pairs at 4.58 Å and all at 7.31 Å)", "energy_meV_per_magnetic_atom": -19.8}, {"order": "spins opposed in all of the Al–Al pairs at 4.58 Å and half at 7.31 Å", "energy_meV_per_magnetic_atom": -19.0}, {"order": "spins opposed in all of the Al–Al pairs at 4.58 Å and none at 7.31 Å", "energy_meV_per_magnetic_atom": -17.3}, {"order": "parallel spins", "energy_meV_per_magnetic_atom": 0}]}, "ground_state": {"method": "r²SCAN", "program": "dft", "energy_above_hull_meV_per_atom": 44}, "notes_on_the_results": {"notes": ["By their coarse meshes of k-points, the list's energies can be several meV off.", "Spins are opposed in all of the Al–Al pairs at 4.58 Å and in half at 5.83 Å. Each spin is spread over several atoms or lies between them. The spin density's absolute value adds up to 0.63 μB per formula unit, and the moments within atomic spheres, without their signs, to 0.09. The state that counts as parallel spins has a net moment of 0.31 μB per formula unit. DFT often gives a metal weak moments that the real one lacks, so this one's may not be real.", "This is the lowest state found from 23 collinear starts. The list's distances and energies, per Al, are from rougher runs with fewer k-points, on the structure relaxed from parallel spins. With the full k-points, and relaxed only where that promised a gain, this state lies 21 meV per Al below parallel spins. Relaxing this order promised next to no gain, so its structure is the one to which the parallel start relaxed. Most of the moment lies outside the spheres of the atoms that count as magnetic, so these energies aren't couplings between those atoms' spins. The list leaves out the starts that lost their opposed spins, or that were compared only on other k-points, and some higher states.", "Another opposed order of its spins, which wasn't relaxed, may lie as low, and would have somewhat different moments and bands."]}}